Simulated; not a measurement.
{"material": "Fm-3m PbTe(100) on P4₂/mnm GeO₂(100)", "family": "junctions of semiconductors and insulators", "design": {"substrate": "GeO2", "film": "PbTe", "fit": 1}, "method": "One abrupt interface between two stoichiometric slabs in vacuum, at 0 K, with the film strained to the substrate. Indices are on the axes of each space group's standard setting. Each crystal was relaxed beforehand in r²SCAN+rVV10 in VASP. The learned potential PET-MAD ranked its faces and endings, and with D3 chose the arrangement, and but for magnetic metals and some other magnets set the film's thinning and inner displacements and each slab's far face, which DFT holds as they are. r²SCAN+rVV10 in our DFT code (PAW, 480 eV, dipole correction) relaxed up to 6 Å on each side of the interface, and the same atoms of each slab alone, for up to three pairs of endings. The values are those of the pair with the highest work of separation less the cost of its two cuts, which is the potential's. Band edges are those of the unstrained bulk crystals in HSE06, plus any spin–orbit shift, lined up by the atoms' potentials in each slab's middle, and followed to the interface along any field there. The spin–orbit shifts of PbTe are HSE06's own, on that build. They're how far the whole zone's edges move, against the mean potential, when the coupling is turned on. The spin–orbit shifts of GeO₂ are from r²SCAN in VASP.", "check_against_measurements": {"summary": "The valence offsets were compared with published measurements on 103 pairs, whatever face was measured, and the conduction offsets on 40, many of them derived from measured gaps. They were 0.91 and 0.93 eV off (root mean square). Half of the valence offsets were within 0.38 eV, but 19 missed by over 1 eV, and the worst by 3.9 eV. Sorted afterwards, those with a face that is said to be made neutral by a partly filled plane, or with a warning of a field, did no better than predicting no change, and those with a gap of over 6 eV were about 1.2 eV off. The work and the dipole are unchecked. About a fifth of the library was added after this comparison: most of its magnets, ordered alloys and semimetals, every crystal of over 24 atoms, and those with Pr, Nd or a noble gas.", "properties": {"valence offset": {"bar": "missed, with a mean error in a change of 0.92 eV, against a bar of 0.35 and 1.76 for predicting no change", "least_change_taken_as_resolved": "0.95 eV"}, "conduction offset": {"bar": "missed, with a mean error in a change of 0.70 eV, against a bar of 0.35 and 1.42 for predicting no change", "least_change_taken_as_resolved": "0.95 eV"}}}, "known_limit": "Our DFT code often warns that a k-mesh, which is shifted off Γ, lacks the crystal's symmetry. For 107 bulk crystals with that warning, the HSE06 gaps were within 0.1 eV of VASP's. Its effect on the slabs is untested.", "warnings": ["Nothing tests how far the two crystals would react in time, or whether this interface could be grown. Other faces, endings or oxygen contents can give very different values."], "caution": "Some of these results are doubtful; see the notes after them.", "substrate": {"formula": "GeO2", "space_group": "P4_2/mnm", "lattice_lengths_A": [4.4, 4.4, 2.875], "face": "(100)", "cells_in_the_ending": 1, "outer_planes_before_relaxing": "O, Ge at 0.9 Å, O at 1.7 Å, O at 2.2 Å", "on_the_relaxed_bare_face": "each element's outermost atom lies at a depth of 0.0 Å for O and 1.0 Å for Ge", "hse06_gap_eV": 3.75, "r2scan_rvv10_gap_without_spin_orbit_coupling_eV": 2.51, "spin_orbit_coupling_included": true, "bare_ionisation_energy_eV": 9.59, "bare_electron_affinity_eV": 5.84}, "film": {"formula": "PbTe", "space_group": "Fm-3m", "lattice_lengths_A": [6.508, 6.508, 6.508], "face": "(100)", "cells_in_the_ending": 1, "outer_planes_before_relaxing": "PbTe, PbTe at 3.3 Å", "on_the_relaxed_bare_face": "each element's outermost atom lies at a depth of 0.0 Å for Te and 0.2 Å for Pb", "note": "The lattice lengths are the unstrained crystal's, and the bare levels the strained film's.", "hse06_gap_eV": 0.2, "r2scan_rvv10_gap_without_spin_orbit_coupling_eV": 1.03, "spin_orbit_coupling_included": true, "bare_ionisation_energy_eV": 4.7, "bare_electron_affinity_eV": 4.5}, "fit": "3 cells of PbTe(100) on 5 of GeO₂(100), with [011] along [010], in 63.2 Å² and 162 atoms; the film is strained by +4.1% and −4.4% in the plane and +0.2% along its normal", "values": {"valence_offset_eV": 4.09, "conduction_offset_eV": 0.55, "work_of_separation_J_per_m2": 0.43, "shortest_distance_across_A": 2.75, "interface_dipole_eV": -0.79, "alignment": "a broken gap (type III), with the lower conduction edge in GeO₂ and the higher valence edge in PbTe"}, "standard_errors": {"valence_offset_eV": 0.2, "conduction_offset_eV": 0.2, "interface_dipole_eV": 0.2}, "definitions": {"valence_offset_eV": "The film's valence edge less the substrate's.", "conduction_offset_eV": "The film's conduction edge less the substrate's.", "work_of_separation_J_per_m2": "The energy to part the interface into two relaxed slabs, with the film still strained.", "shortest_distance_across_A": "The shortest distance between an atom of the substrate and one of the film.", "interface_dipole_eV": "How far joining raises the film's levels against the substrate's, from where a common vacuum level puts them.", "standard_errors": "Rough allowances for tied endings, a field in a slab, charge in r²SCAN's bands or a semimetal's gap on the k-mesh. They aren't statistical, and leave out the method's own error."}, "search": ["the learned potential PET-MAD, with D3's dispersion, relaxed 32 placings, and has a work of separation of 0.60 J/m² for this one", "GeO₂ ends, before relaxing and in one cell of its face, in O, Ge at 0.9 Å, O at 1.7 Å, O at 2.2 Å", "PbTe ends, before relaxing and in one cell of its face, in PbTe, PbTe at 3.3 Å"], "other_endings": [], "bonding": "shortest distance across 2.75 Å (Pb–O, the film's atom first); contacts within 1.17 times their covalent radii and 0.7 Å of both atoms' shortest: none", "structure": {"cell_A": [[0.0, 4.4, 0.0], [-14.376, 0.0, 0.0], [0.0, 0.0, 53.76]], "symbols": "O Ge O O Ge O O Ge O O Ge O O Ge O O Ge O O Ge O O Ge O O Ge O O Ge O O Ge O O Ge O O Ge O O Ge O O Ge O O Ge O O Ge O O Ge O O Ge O O Ge O O Ge O O Ge O O Ge O O Ge O O Ge O O Ge O O Ge O O Ge O O Ge O O Ge O O Ge O O Ge O O Ge O O Ge O O Ge O O Ge O O Ge O O Ge O O Ge O O Ge O Pb Te Pb Te Pb Te Pb Te Pb Te Pb Te Pb Te Pb Te Pb Te Pb Te Pb Te Pb Te Pb Te Pb Te Pb Te Pb Te Pb Te Pb Te Pb Te Pb Te Pb Te", "substrate_atoms": 120, "positions_from_the_learned_potential_A": [[-11.5, 1.6, 7.09], [-10.06, 2.12, 8.07], [-11.5, 3.2, 8.84], [-10.06, 0.92, 9.45], [-11.5, 0.0, 10.26], [-10.06, 3.54, 11.11], [-11.5, 1.34, 11.62], [-10.06, 2.2, 12.47], [-11.5, 3.06, 13.32], [-10.06, 0.86, 13.81], [-11.5, 0.0, 14.67], [-10.06, 3.54, 15.52], [-11.5, 1.34, 16.01], [-10.06, 2.2, 16.87], [-11.5, 3.06, 17.72], [-10.06, 0.86, 18.21], [-11.5, 0.0, 19.07], [-10.06, 3.56, 19.95], [-11.5, 1.34, 20.46], [-10.06, 2.21, 21.26], [-11.49, 3.12, 22.12], [-10.06, 1.01, 22.74], [-11.51, 4.35, 23.45], [-10.07, 3.83, 24.5], [-8.63, 1.6, 7.09], [-7.19, 2.12, 8.07], [-8.63, 3.2, 8.84], [-7.19, 0.92, 9.45], [-8.63, 0.0, 10.26], [-7.19, 3.54, 11.11], [-8.63, 1.34, 11.62], [-7.19, 2.2, 12.47], [-8.63, 3.06, 13.32], [-7.19, 0.86, 13.81], [-8.63, 0.0, 14.67], [-7.19, 3.54, 15.52], [-8.63, 1.34, 16.01], [-7.19, 2.2, 16.87], [-8.63, 3.06, 17.72], [-7.19, 0.86, 18.21], [-8.63, 0.0, 19.07], [-7.19, 3.56, 19.95], [-8.63, 1.34, 20.46], [-7.19, 2.22, 21.26], [-8.63, 3.12, 22.13], [-7.19, 1.02, 22.72], [-8.61, 4.34, 23.47], [-7.16, 3.82, 24.46], [-5.75, 1.6, 7.09], [-4.31, 2.12, 8.07], [-5.75, 3.2, 8.84], [-4.31, 0.92, 9.45], [-5.75, 0.0, 10.26], [-4.31, 3.54, 11.11], [-5.75, 1.34, 11.62], [-4.31, 2.2, 12.47], [-5.75, 3.06, 13.32], [-4.31, 0.86, 13.81], [-5.75, 0.0, 14.67], [-4.31, 3.54, 15.52], [-5.75, 1.34, 16.01], [-4.31, 2.2, 16.87], [-5.75, 3.06, 17.72], [-4.31, 0.86, 18.21], [-5.75, 0.0, 19.07], [-4.31, 3.56, 19.95], [-5.75, 1.34, 20.46], [-4.31, 2.22, 21.26], [-5.75, 3.12, 22.11], [-4.31, 1.02, 22.73], [-5.75, 4.35, 23.43], [-4.34, 3.82, 24.47], [-2.88, 1.6, 7.09], [-1.44, 2.12, 8.07], [-2.88, 3.2, 8.84], [-1.44, 0.92, 9.45], [-2.88, 0.0, 10.26], [-1.44, 3.54, 11.11], [-2.88, 1.34, 11.62], [-1.44, 2.2, 12.47], [-2.88, 3.06, 13.32], [-1.44, 0.86, 13.81], [-2.88, 0.0, 14.67], [-1.44, 3.54, 15.52], [-2.88, 1.34, 16.01], [-1.44, 2.2, 16.87], [-2.88, 3.06, 17.72], [-1.44, 0.86, 18.21], [-2.88, 0.0, 19.07], [-1.44, 3.56, 19.95], [-2.87, 1.34, 20.46], [-1.44, 2.22, 21.26], [-2.87, 3.12, 22.14], [-1.44, 1.01, 22.74], [-2.88, 4.34, 23.48], [-1.41, 3.83, 24.49], [-0.0, 1.6, 7.09], [-12.94, 2.12, 8.07], [-14.38, 3.2, 8.84], [-12.94, 0.92, 9.45], [-14.38, 0.0, 10.26], [-12.94, 3.54, 11.11], [-0.0, 1.34, 11.62], [-12.94, 2.2, 12.47], [0.0, 3.06, 13.32], [-12.94, 0.86, 13.81], [0.0, 0.0, 14.67], [-12.94, 3.54, 15.52], [0.0, 1.34, 16.01], [-12.94, 2.2, 16.87], [0.0, 3.06, 17.72], [-12.94, 0.86, 18.21], [0.0, 0.0, 19.07], [-12.94, 3.56, 19.95], [-0.0, 1.34, 20.46], [-12.94, 2.22, 21.25], [-0.0, 3.12, 22.12], [-12.94, 1.02, 22.71], [-14.37, 4.35, 23.44], [-12.94, 3.81, 24.45], [-0.83, 3.73, 46.52], [-12.81, 1.53, 46.67], [-12.8, 1.53, 43.54], [-0.83, 3.72, 43.45], [-0.83, 3.73, 40.16], [-12.81, 1.53, 40.16], [-12.81, 1.53, 36.9], [-0.83, 3.73, 36.9], [-0.83, 3.73, 33.64], [-12.81, 1.53, 33.64], [-12.77, 1.53, 30.25], [-0.84, 3.73, 30.38], [-0.73, 3.71, 27.17], [-12.81, 1.53, 27.2], [-10.42, 3.73, 46.52], [-8.02, 1.53, 46.67], [-8.01, 1.53, 43.54], [-10.41, 3.72, 43.45], [-10.41, 3.73, 40.16], [-8.01, 1.53, 40.16], [-8.01, 1.53, 36.9], [-10.41, 3.73, 36.9], [-10.41, 3.73, 33.64], [-8.01, 1.53, 33.64], [-8.0, 1.53, 30.23], [-10.42, 3.73, 30.4], [-10.31, 3.71, 27.14], [-8.04, 1.54, 27.17], [-5.62, 3.73, 46.52], [-3.23, 1.53, 46.67], [-3.22, 1.53, 43.54], [-5.62, 3.72, 43.45], [-5.62, 3.73, 40.16], [-3.22, 1.53, 40.16], [-3.22, 1.53, 36.9], [-5.62, 3.73, 36.9], [-5.62, 3.73, 33.64], [-3.22, 1.53, 33.64], [-3.19, 1.53, 30.26], [-5.63, 3.73, 30.34], [-5.49, 3.71, 27.14], [-3.2, 1.54, 27.19]], "relaxed_positions_A": [[-11.5, 1.6, 7.09], [-10.06, 2.12, 8.07], [-11.5, 3.2, 8.84], [-10.06, 0.92, 9.45], [-11.5, 0.0, 10.26], [-10.06, 3.54, 11.11], [-11.5, 1.34, 11.62], [-10.06, 2.2, 12.47], [-11.5, 3.06, 13.32], [-10.06, 0.86, 13.81], [-11.5, 0.0, 14.67], [-10.06, 3.54, 15.52], [-11.5, 1.34, 16.01], [-10.06, 2.2, 16.87], [-11.5, 3.06, 17.72], [-10.06, 0.86, 18.21], [-11.5, 0.0, 19.07], [-10.06, 3.54, 19.92], [-11.5, 1.34, 20.43], [-10.06, 2.2, 21.27], [-11.5, 3.12, 22.08], [-10.07, 1.0, 22.72], [-11.51, 4.33, 23.45], [-10.08, 3.78, 24.45], [-8.63, 1.6, 7.09], [-7.19, 2.12, 8.07], [-8.63, 3.2, 8.84], [-7.19, 0.92, 9.45], [-8.63, 0.0, 10.26], [-7.19, 3.54, 11.11], [-8.63, 1.34, 11.62], [-7.19, 2.2, 12.47], [-8.63, 3.06, 13.32], [-7.19, 0.86, 13.81], [-8.63, 0.0, 14.67], [-7.19, 3.54, 15.52], [-8.63, 1.34, 16.01], [-7.19, 2.2, 16.87], [-8.63, 3.06, 17.72], [-7.19, 0.86, 18.21], [-8.63, 0.0, 19.07], [-7.19, 3.54, 19.92], [-8.63, 1.34, 20.43], [-7.19, 2.2, 21.26], [-8.63, 3.13, 22.1], [-7.19, 1.0, 22.7], [-8.62, 4.33, 23.49], [-7.16, 3.75, 24.41], [-5.75, 1.6, 7.09], [-4.31, 2.12, 8.07], [-5.75, 3.2, 8.84], [-4.31, 0.92, 9.45], [-5.75, 0.0, 10.26], [-4.31, 3.54, 11.11], [-5.75, 1.34, 11.62], [-4.31, 2.2, 12.47], [-5.75, 3.06, 13.32], [-4.31, 0.86, 13.81], [-5.75, 0.0, 14.67], [-4.31, 3.54, 15.52], [-5.75, 1.34, 16.01], [-4.31, 2.2, 16.87], [-5.75, 3.06, 17.72], [-4.31, 0.86, 18.21], [-5.75, 0.0, 19.07], [-4.31, 3.54, 19.92], [-5.75, 1.34, 20.43], [-4.31, 2.2, 21.27], [-5.75, 3.12, 22.07], [-4.32, 1.0, 22.71], [-5.76, 4.33, 23.43], [-4.35, 3.76, 24.42], [-2.88, 1.6, 7.09], [-1.44, 2.12, 8.07], [-2.88, 3.2, 8.84], [-1.44, 0.92, 9.45], [-2.88, 0.0, 10.26], [-1.44, 3.54, 11.11], [-2.88, 1.34, 11.62], [-1.44, 2.2, 12.47], [-2.88, 3.06, 13.32], [-1.44, 0.86, 13.81], [-2.88, 0.0, 14.67], [-1.44, 3.54, 15.52], [-2.88, 1.34, 16.01], [-1.44, 2.2, 16.87], [-2.88, 3.06, 17.72], [-1.44, 0.86, 18.21], [-2.88, 0.0, 19.07], [-1.44, 3.54, 19.92], [-2.87, 1.34, 20.44], [-1.44, 2.2, 21.27], [-2.87, 3.12, 22.1], [-1.44, 1.0, 22.71], [-2.88, 4.33, 23.5], [-1.42, 3.77, 24.44], [-0.0, 1.6, 7.09], [-12.94, 2.12, 8.07], [-14.38, 3.2, 8.84], [-12.94, 0.92, 9.45], [-14.38, 0.0, 10.26], [-12.94, 3.54, 11.11], [-0.0, 1.34, 11.62], [-12.94, 2.2, 12.47], [0.0, 3.06, 13.32], [-12.94, 0.86, 13.81], [0.0, 0.0, 14.67], [-12.94, 3.54, 15.52], [0.0, 1.34, 16.01], [-12.94, 2.2, 16.87], [0.0, 3.06, 17.72], [-12.94, 0.86, 18.21], [0.0, 0.0, 19.07], [-12.94, 3.54, 19.91], [-0.0, 1.34, 20.43], [-12.94, 2.2, 21.26], [-0.0, 3.12, 22.07], [-12.94, 1.01, 22.69], [-14.37, 4.33, 23.44], [-12.95, 3.75, 24.39], [-0.83, 3.7, 46.42], [-12.81, 1.49, 46.57], [-12.8, 1.49, 43.44], [-0.82, 3.69, 43.35], [-0.82, 3.69, 40.06], [-12.8, 1.49, 40.06], [-12.8, 1.49, 36.8], [-0.82, 3.69, 36.8], [-0.82, 3.69, 33.54], [-12.8, 1.49, 33.54], [-12.77, 1.5, 30.2], [-0.83, 3.7, 30.31], [-0.71, 3.67, 27.2], [-12.82, 1.5, 27.07], [-10.41, 3.7, 46.42], [-8.01, 1.49, 46.57], [-8.0, 1.49, 43.44], [-10.41, 3.69, 43.35], [-10.41, 3.69, 40.06], [-8.01, 1.49, 40.06], [-8.01, 1.49, 36.8], [-10.41, 3.69, 36.8], [-10.41, 3.69, 33.54], [-8.01, 1.49, 33.54], [-8.0, 1.5, 30.19], [-10.41, 3.7, 30.33], [-10.31, 3.67, 27.19], [-8.05, 1.5, 27.04], [-5.62, 3.7, 46.42], [-3.22, 1.49, 46.57], [-3.21, 1.49, 43.44], [-5.61, 3.69, 43.35], [-5.61, 3.69, 40.06], [-3.22, 1.49, 40.06], [-3.22, 1.49, 36.8], [-5.61, 3.69, 36.8], [-5.61, 3.69, 33.54], [-3.22, 1.49, 33.54], [-3.19, 1.5, 30.21], [-5.62, 3.7, 30.27], [-5.48, 3.67, 27.16], [-3.21, 1.49, 27.04]], "largest_force_eV_per_A": 0.052}, "notes_on_the_results": {"warnings": ["The slab of GeO₂ carries a field, by which its levels are put 0.16 eV lower at the interface than in its middle. The values are less sure for that.", "Spin–orbit coupling may close or invert PbTe's gap, so its edges may be out by a few tenths of an eV.", "In r²SCAN's narrower gaps the two crystals' bands overlap, so charge that passes between them may make the offsets too small.", "The comparison with measurements had no search of the whole zone, and took every spin–orbit shift from r²SCAN, so it doesn't test how the edges of PbTe are found here."]}, "run_times": ["structure search with the learned potential PET-MAD and D3 (162 atoms): 446 s on 16 vCPUs (AMD EPYC).", "r²SCAN+rVV10 potentials and edges of a bulk crystal in our DFT code, 2 runs (2 to 6 atoms): 4 to 8 s each on 16 vCPUs (AMD EPYC, Intel Xeon).", "HSE06 band edges of a bulk crystal in our DFT code, 2 runs (2 to 6 atoms): 5 to 7 s each on 16 vCPUs (AMD EPYC).", "r²SCAN+rVV10 relaxation of a slab in our DFT code, 3 runs (42 to 162 atoms): 70 to 592 s each on 16 vCPUs (AMD EPYC).", "r²SCAN+rVV10 single point of a slab in our DFT code, 3 runs (42 to 162 atoms): 41 to 700 s each on 16 vCPUs (AMD EPYC, Intel Xeon).", "HSE06 band edges of GeO₂, at listed points and over the zone, in our DFT code (6 atoms): 7 s on 16 vCPUs (AMD EPYC).", "HSE06 band edges of PbTe, at listed points and over the zone, in our DFT code (2 atoms): 8 s on 16 vCPUs (AMD EPYC).", "HSE06 band edges of PbTe over the zone, without and with spin–orbit coupling, each started from r²SCAN, in our DFT code (2 atoms): 23 s on 16 vCPUs (Intel Xeon)."]}